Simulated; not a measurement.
{"formula": "V15Mo", "space_group": "Cmmm", "property": "orbital make-up of the electronic states", "method": {"name": "r²SCAN, with Löwdin's projections of the states", "program": "our DFT code", "known_error": "In our tests on 61 crystals, our DFT code and VASP agreed within 0.05 eV on a centre and 1 point on a share nine times in ten, but another choice of orbitals often changes a share by 10 to 60% of itself, and typically moves a centre by 0.1 eV, or by 0.3 for an early metal's d and 0.7 for a metal's p."}, "notes": ["Our DFT code projects the states on free atoms' orbitals, made orthogonal by Löwdin's method, and our own script averages over energy, so counts and shares are approximate.", "A shell's centre is the mean energy of the middle 80% of its filled states, over all its element's atoms, and its marks are the means around their 10% and 90% points. Its count includes its share of the bonds, so a formally empty shell has one too.", "Energies are from the Fermi level, and states are counted down to −17 eV. A shell may have gaps between its marks, so its centre is a mean and needn't be a level. Weight in a distant band can pull a mark far out, and the centre too.", "Densities of states are of both spins, and are converged to about 5%, except beside narrow peaks and in dips. Those at the Fermi level are averaged over about 0.1 eV, so beside a steep edge they take in its tail.", "The rest of the states lies in shells that aren't named, such as most elements' outer s, or in no orbital, as between the atoms. Most metals' empty p shells aren't projected on, so their neighbours' counts and shares take in part of that weight."], "caution": "The crystal's structure or ground state is in some doubt; see the notes after the results.", "values": {"filled_shells": {"V 3d": {"electrons_per_atom": 4.0, "centre_eV": -1.44, "lower_mark_eV": -3.0, "upper_mark_eV": -0.3}, "Mo 4d": {"electrons_per_atom": 5.5, "centre_eV": -2.23, "lower_mark_eV": -3.5, "upper_mark_eV": -0.7}}, "states_at_the_fermi_level_per_eV_per_atom": 1.45, "mean_states_per_eV_per_atom_in_ranges_from_the_fermi_level": {"−1.5 to 0 eV": 1.66, "−0.3 to 0 eV": 1.57, "0 to 0.3 eV": 1.28, "0 to 1.5 eV": 0.75}, "shares_at_the_fermi_level_percent": {"V 3d": 86, "Mo 4d": 2, "the rest": 12}, "states_at_the_fermi_level_per_eV_per_atom_of_its_element": {"V 3d": 1.33, "Mo 4d": 0.44}}, "structure": {"cell": {"a": 6.012, "b": 8.506, "c": 8.47}, "sites": [["V", "2a", 0, 0, 0], ["V", "2b", 0.5, 0, 0], ["V", "2c", 0.5, 0, 0.5], ["V", "4e", 0.25, 0.25, 0], ["V", "4f", 0.25, 0.25, 0.5], ["V", "8n", 0, 0.2535, 0.2465], ["V", "8o", 0.2498, 0, 0.2508], ["Mo", "2d", 0, 0, 0.5]], "relaxed_in": "r²SCAN", "starting_structure": "a guess, made by putting other elements into another crystal's structure, and relaxing or resizing it with learned potentials"}, "ground_state": {"method": "r²SCAN", "program": "our DFT code", "energy_above_hull_meV_per_atom": 14, "magnetic_order": "antiferromagnetic"}, "notes_on_the_results": {"notes": ["Within 1.5 eV of the Fermi level the density of states, per eV and atom and averaged over about 0.1 eV, is highest (1.91) at −1.25 eV. It stays above half of that from −1.73 to +0.42 eV, which reaches beyond those 1.5 eV. Within 1.5 eV of the Fermi level it is lowest (0.44) at +0.85 eV.", "The remaining notes are on the crystal's structure and ground state.", "DFT often gives a metal weak moments that the real one lacks, so this one's may not be real.", "In its magnetic order, a distortion shifts atoms by up to 0.01 Å, which is averaged out in the structure that is given."]}, "run_times": {"this_property": ["Our DFT code, r²SCAN single point with density of states (32 atoms, 7×7×7 k-mesh, 12×12×12 k-mesh for the density of states, spin-polarised): 28 min on 16 vCPUs (AMD EPYC)."]}}